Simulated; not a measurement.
{"series": "Pairs of a vacancy of O with a defect on a site of Zr in polar Hf0.5Zr0.5O2 with its cations ordered, at the charge +1", "what_changes": "the partner", "about": "These values are gathered from the members' own records, and the series may have further members that aren't given here. A pair of members is compared in the methods that have both. The methods disagree on it if two put it in opposite orders, each by more than any stated margin, and it's otherwise too close to tell if one is within that margin. Signs are counted likewise. A percentage is null where the mean size is within the margin. Agreement between methods doesn't show that they're right.", "quantities": [{"quantity": "the relaxation volume with the Fermi level tied to the conduction band's edge, in Å³", "methods_and_checks": ["Plane-wave PAW DFT, from supercells' stresses, with each method on its own lattice. Against measurements, and as a share of their mean size, HSE06 missed the volumes of 12 dopants in Si, Ge, GaAs and diamond by 20% on average, the pressure shifts of 16 levels in Si, Ge, GaAs and InP by 19%, and the traceless dipoles of 6 defects in Si and diamond by 26%, with every clear sign right. Most of those levels' shifts are largely the band's own. No other host was checked, and so no oxide or nitride."], "members": [{"member": "Al on a site of Zr", "HSE06": 1.5, "DD-r²SCAN": 1.3, "r²SCAN": 1.5}, {"member": "La on a site of Zr", "HSE06": 10.2, "DD-r²SCAN": 9.9, "r²SCAN": 9.8}, {"member": "Y on a site of Zr", "HSE06": 6.5, "DD-r²SCAN": 6.8, "r²SCAN": 6.7}], "agreement": {"margin": 0.7, "all methods": {"on_each_member's_sign": {"agree": 3, "disagree": 0}, "on_each_pair's_order": {"agree": 3, "disagree": 0}}, "DD-r²SCAN against HSE06": {"on_each_member's_sign": {"agree": 3, "disagree": 0}, "on_each_pair's_order": {"agree": 3, "disagree": 0}, "mean_difference": -0.0667, "mean_absolute_difference_as_percent_of_the_mean_size": 4.4, "mean_absolute_difference_in_changes_between_members_as_percent_of_their_mean_size": 6.9}, "r²SCAN against HSE06": {"on_each_member's_sign": {"agree": 3, "disagree": 0}, "on_each_pair's_order": {"agree": 3, "disagree": 0}, "mean_difference": -0.0667, "mean_absolute_difference_as_percent_of_the_mean_size": 3.3, "mean_absolute_difference_in_changes_between_members_as_percent_of_their_mean_size": 6.9}}}]}